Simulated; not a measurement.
{"reaction": "SiH3N(CH3)2 + Al(CH3)3 → SiH3CH3 + Al(N(CH3)2)(CH3)2", "what": "Exchange of ligands in the gas: N(CH3)2 on Si changes places with CH3 on the Al of Al(CH3)3.", "about": "One reaction of two uncharged molecules in the gas. The first is a precursor for atomic layer or chemical vapour deposition, a fragment of one or the product of its earlier exchanges, and the other a co-reactant, etchant, by-product or radical that it may meet. Such reactions run where doses overlap, and are only analogues of those on a surface. The reaction was listed by rule, so the same pair may react faster in another way, and its molecules may never have been made. Each is taken as a monomer, though some, such as BH3 and many of Al's, dimerise. Formulas show which atoms are joined, and no multiple bonds.", "method": {"program": "PySCF 2.15.1, in Gaussian basis sets with density fitting. Elements beyond Kr have scalar-relativistic core potentials, and lighter ones no relativity.", "search": "The learned potential OrbMol-v2 searched each molecule's shapes, conformers and spins. It sought the path from random guesses with the bonds half made, and by drawing the free molecules together, and followed each saddle down on both sides. Isomers of one complex are taken to interconvert freely.", "structures": "The lowest few forms of each molecule and the lowest path's saddles were relaxed in ωB97X-D3(BJ), in def2-TZVP with def2-SVP on C and H. So were that path's intermediates, and the reactants' complex and the deepest one where the potential binds them by over 34 kJ/mol, in one whole spin. That functional also gave the harmonic vibrations (by finite differences), the dipoles, the Mayer bond orders and the Hirshfeld charges, whose free atoms are spherical, spin-restricted Hartree–Fock ones.", "energies": "Single points on those structures in def2-TZVPD, with no counterpoise correction. ωB97M-V is the main method, and each molecule has the spin that is lowest in it. Open shells are unrestricted, and so is a singlet saddle, pair's complex or molecule with a partly filled d shell, where ωB97X-D3(BJ) finds that lower. Those states were tested for stability only in that functional, from which the others start. The d⁰ molecules of Cr, Ru and Os were tested too, unless a doubt says otherwise, but are taken as open shells only where all four functionals prefer that by 8 kJ/mol or more, since exact exchange favours it. Other singlet molecules are restricted and untested. r²SCAN has no exact exchange, and usually puts barriers too low. Spin–orbit coupling is left out, but for the levels of free O, OH and halogen atoms, which are from separate first-order PBE0 runs in our DFT code.", "CCSD(T)": "On restricted Hartree–Fock orbitals with a frozen core, in def2-TZVPP, plus MP2's change on going to def2-QZVPP. It isn't extrapolated to a complete basis. Transition metals' outer s and p shells, and the d shells of Ga to Br and In to I, are correlated in these valence bases with no counterpoise correction, which overbinds their saddles and complexes (by up to 26 kJ/mol, or 39%, in a few tests in MP2).", "thermal_terms": "Ideal gases at 1 bar, of rigid rotors with unscaled harmonic vibrations, each in one conformer. The entropy of modes under about 100 cm⁻¹ is damped by Grimme's formula. All the methods share these terms.", "rates": "Transition-state theory from the free reactants over each saddle, with Eckart's tunnelling. That is in series with their meeting, as hard spheres 5 Å across, and with the products' parting, by detailed balance with such a meeting (or for a single product, with its falling apart at kT/h). They're forward rates, in the limit of high pressure, with any complex in a steady state. An error of 10 kJ/mol changes one eightfold at 300 °C. The shared entropies' error can be tenfold too, and isn't in the spread."}, "known_errors": ["Against measurements on small molecules, ωB97M-V missed three of our five marks. Its reaction enthalpies are off by 7 kJ/mol on average (8%) in 27 cases with no transition metal, which passed, and by 20 (24%) in 14 with one, which missed. Its 16 rates of abstraction are off threefold on average, which passed. Its 12 other rates are off twentyfold, and their changes between like cases by 106%, which missed. The worst are its only two of transition metals: Ti(NMe2)4 with NH3 is ten million times too slow, for no known reason, and Fe(CO)4 with H2, which changes spin, 20,000 times too fast. Its 20 activation energies are off by 7 kJ/mol (42%), which missed. In that order CCSD(T), which lacks that Ti case, is off by 6%, 16%, elevenfold, eightfold and 21%. Four more cases have no calculated rate. Nearly all the rates are of silanes and germanes, and none is of Mo, W, Ru, Rh or Ir, nor of an exchange between centres, a silylation, an addition to an oxo or a transfer of O.", "In 47 random cases with a rate, most of them small, a separate search from other random starts gave one over ten times higher in 1 (2%), by 300,000 times, and over ten times lower in 2.", "DFT refines only the potential's lowest saddle for a stage, unless that fails. "], "molecules": {"SiH3N(CH3)2": {"spin": "singlet", "reacting_bonds": ["Si–N 1.72 Å, order 1.11"], "charges_e": ["Si +0.34"], "dipole_D": 1.06, "symmetry_number": 1}, "Al(CH3)3": {"spin": "singlet", "reacting_bonds": ["Al–C 1.96 Å, order 1.05"], "dipole_D": 0.01, "symmetry_number": 6}, "SiH3CH3": {"spin": "singlet", "reacting_bonds": ["Si–C 1.87 Å, order 1.10"], "charges_e": ["Si +0.31"], "dipole_D": 0.83, "symmetry_number": 3}, "Al(N(CH3)2)(CH3)2": {"spin": "singlet", "reacting_bonds": ["Al–N 1.78 Å, order 1.14"], "charges_e": ["Al +0.57"], "dipole_D": 0.17, "symmetry_number": 2}}, "reaction_enthalpy_at_298_K_kJ_mol": {"ωB97M-V": -48.5, "PW6B95-D3(BJ)": -49.8, "PBE0-D3(BJ)": -49.3, "r²SCAN-D4": -52.4, "CCSD(T)": -51.0, "range": "3.9 kJ/mol, 8% of their mean size", "signs": "agree"}, "of_which_zero_point_kJ_mol": 3.9, "reaction_entropy_at_298_K_J_mol_K": -25.0, "ωB97M-V_reaction_free_energy_at_1_bar_kJ_mol": {"100 °C": -39.5, "200 °C": -37.4, "300 °C": -35.3, "400 °C": -33.3}, "paths": [{"whole_spin": "singlet", "tries": 128, "path": "The lowest found. A lower one may exist.", "stages": [{"saddle_between": "the reactants' complex and the products' complex, by descents on the potential, whose saddle is like this one", "imaginary_mode_cm-1": "290i", "enthalpy_over_the_free_reactants_at_298_K_kJ_mol": {"ωB97M-V": 4.0, "PW6B95-D3(BJ)": 0.9, "PBE0-D3(BJ)": -2.7, "r²SCAN-D4": -2.3, "CCSD(T)": 6.4, "range": "9.1 kJ/mol, of values near zero", "signs": "differ"}, "of_which_zero_point_kJ_mol": 13.9, "entropy_at_298_K_J_mol_K": -214.3, "parting": ["Si–N 1.95 Å, order 0.62", "Al–C 2.17 Å, order 0.52"], "forming": ["Si–C 2.15 Å, order 0.68", "Al–N 1.90 Å, order 0.63"], "other_bonds_between_the_two": ["Si–Al 2.79 Å, order 0.16"], "charge_on_the_first_reactants_atoms_e": -0.01, "structure_Å": "C 0.00 0.00 0.00; H 0.75 -0.02 -0.80; H 0.27 0.80 0.70; H 0.03 -0.96 0.55; N -1.34 0.24 -0.55; C -1.74 -0.86 -1.43; H -1.85 -1.79 -0.85; H -2.71 -0.63 -1.90; H -0.99 -1.02 -2.22; Si -2.61 0.46 0.92; H -3.15 0.87 2.27; H -2.13 -0.90 1.39; H -3.83 0.31 0.08; Al -1.59 2.04 -1.13; C 0.12 2.92 -1.56; H 0.61 2.42 -2.41; H -0.04 3.97 -1.85; H 0.84 2.91 -0.73; C -3.15 2.32 -2.26; H -4.06 1.79 -1.91; H -2.96 1.98 -3.30; H -3.40 3.39 -2.33; C -2.15 2.55 0.90; H -1.52 2.58 1.80; H -1.74 3.41 0.32; H -3.16 2.88 1.18"}], "lowest_complexes_found": [{"what": "the reactants' complex", "enthalpy_over_the_free_reactants_at_298_K_kJ_mol": {"ωB97M-V": -95.3, "PW6B95-D3(BJ)": -91.6, "PBE0-D3(BJ)": -91.1, "r²SCAN-D4": -93.1, "range": "4.2 kJ/mol, 5% of their mean size", "signs": "agree"}, "entropy_at_298_K_J_mol_K": -196.4, "parting": ["Si–N 1.78 Å, order 0.89", "Al–C 1.98 Å, order 1.03"], "forming": ["Si–C 3.30 Å, order 0.04", "Al–N 2.08 Å, order 0.41"], "charge_on_the_first_reactants_atoms_e": 0.31}]}], "rates": {"°C": [100, 200, 300, 400], "log10_rate_constant_cm3_per_molecule_and_s": {"ωB97M-V": [-18.1, -17.7, -17.3, -17.1], "PW6B95-D3(BJ)": [-17.6, -17.3, -17.1, -16.8], "PBE0-D3(BJ)": [-17.1, -16.9, -16.7, -16.6], "r²SCAN-D4": [-17.2, -17.0, -16.8, -16.6], "CCSD(T)": [-18.4, -17.9, -17.6, -17.3], "range": [1.3, 1.0, 0.9, 0.7]}, "ωB97M-V_log10_chance_per_collision": [-8.6, -8.3, -8.0, -7.8], "ωB97M-V_limited_at_300_°C_by": "a saddle", "ωB97M-V_tunnelling_factor_at_the_highest_saddle": [1.1, 1.0, 1.0, 1.0]}, "doubts": ["Some of these results are doubtful; see the notes after them."], "notes_on_the_results": {"doubts": ["Its highest saddle lies below the free reactants in electronic energy, where transition-state theory overstates the rate. No barrier was sought on the way into the complex before it."]}, "run_times": ["search over shapes, conformers and spins, with the learned potential OrbMol-v2, 4 runs (8 to 18 atoms): 14 to 38 s each on 4 vCPUs (AMD EPYC, Intel Xeon).", "ωB97X-D3(BJ) relaxations and vibrations, and single points in four functionals, in PySCF, 3 runs (8 to 13 atoms): 72 to 320 s each on 4 vCPUs (AMD EPYC).", "ωB97X-D3(BJ) relaxations and vibrations, and single points in four functionals, in PySCF (18 atoms): 494 s on 8 vCPUs (Intel Xeon).", "search for a reaction's path, with the learned potential OrbMol-v2, 2 runs (26 atoms): 471 to 1,051 s each on 16 vCPUs (AMD EPYC, Intel Xeon).", "ωB97X-D3(BJ) saddle search and vibrations, and single points in four functionals, in PySCF (26 atoms): 1,484 s on 8 vCPUs (AMD EPYC).", "ωB97X-D3(BJ) relaxation of a complex, its vibrations, and single points in four functionals, in PySCF (26 atoms): 2,202 s on 8 vCPUs (Intel Xeon).", "CCSD(T) in a triple-zeta basis, and MP2 in that and a quadruple-zeta one, in PySCF (26 atoms): 6,446 s on 32 vCPUs (AMD EPYC).", "CCSD(T) in a triple-zeta basis, and MP2 in that and a quadruple-zeta one, in PySCF, 2 runs (13 atoms): 349 to 398 s each on 8 vCPUs (AMD EPYC).", "CCSD(T) in a triple-zeta basis, and MP2 in that and a quadruple-zeta one, in PySCF (8 atoms): 39 s on 4 vCPUs (AMD EPYC).", "CCSD(T) in a triple-zeta basis, and MP2 in that and a quadruple-zeta one, in PySCF (18 atoms): 1,502 s on 16 vCPUs (AMD EPYC)."]}